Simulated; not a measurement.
{"series": "Wet etching by H₃O⁺ (hydrolysis), with 3 further water molecules: Si–OSiH₃, with OH or OSiH₃ on the centre", "what_changes": "the number of OSiH₃ groups on the centre", "about": "These values are gathered from the members' own records, and the series may have further members that aren't given here. A pair of members is compared in the methods that have both. The methods disagree on it if two put it in opposite orders, each by more than any stated margin, and it's otherwise too close to tell if one is within that margin. Signs are counted likewise. A percentage is null where the mean size is within the margin. Agreement between methods doesn't show that they're right.", "quantities": [{"quantity": "the free-energy barrier at 25 °C, in kJ/mol, as the largest rise from the separate reactants, their complex or an intermediate", "methods_and_checks": ["Each cluster is a free molecule, whose name gives the bond that breaks after a dash, or as atoms 1 and 2 of its SMILES, and one step's rate isn't a film's etch rate. The functionals' values are def2-TZVPD single points by PySCF 2.15.1, in SMD water unless another continuum is named, on B3LYP-D4's structures, which a learned potential proposed, and with B3LYP-D4's vibrations. Any CCSD(T) is Psi4 1.11's DLPNO, with MP2's correction to the basis limit and ωB97M-V's solvation. The separate reactants are the cluster alone, and the etchant with its waters, each at 1 mol/L but for water, which is pure. Every method's barrier is along the path whose top is the lowest found by ωB97M-V, though it may start from a minimum beside that path, and every method's highest free energy is on that same path, which needn't be the lowest by the other methods. These calculations missed their check against measurements. ωB97M-V's barriers are 13 kJ/mol (17%) off on average for molecules in water, and order 49 of 53 clearly different pairs rightly, but its differences are about as far off as the measured ones are large. Against films' etch rates it's 27 kJ/mol (30%) off for Si, Ge and their compounds, and 44 (54%) too low for metals' oxides. It orders only 24 of 35 clear pairs of films rightly, and wrongly makes nitride faster than silica in dilute HF, and Ge slower than Si in H₂O₂.", "H₃O⁺ has to stay beside the bond, and one of its own few waters attacks, so its barrier is probably higher than in a bath. ", "Water's own path also runs in such a bath, so a barrier above water's doesn't mean that this etchant slows the step."], "members": [{"member": "Si(OH)₃–OSiH₃", "note": "Associative.", "PBE0-D3(BJ)": 86.2, "r²SCAN-D4": 81.3, "LC-ωPBE-D3(BJ)": 86.9, "CCSD(T)": 91.8, "ωB97M-V in C-PCM": 84.5}, {"member": "Si(OSiH₃)(OH)₂–OSiH₃", "note": "Associative.", "PBE0-D3(BJ)": 87.3, "r²SCAN-D4": 82.5, "LC-ωPBE-D3(BJ)": 86.7, "CCSD(T)": 93.7, "ωB97M-V in C-PCM": 90.9}, {"member": "Si(OSiH₃)₂(OH)–OSiH₃", "note": "Associative. Its record lists a doubt.", "PBE0-D3(BJ)": 90.5, "r²SCAN-D4": 85.0, "LC-ωPBE-D3(BJ)": 90.6, "CCSD(T)": 97.1, "ωB97M-V in C-PCM": 95.2}, {"member": "Si(OSiH₃)₃–OSiH₃", "note": "Associative. Its record lists a doubt.", "PBE0-D3(BJ)": 100.8, "r²SCAN-D4": 98.8, "LC-ωPBE-D3(BJ)": 97.9, "ωB97M-V in C-PCM": 109.3}]}, {"quantity": "the path's highest free energy above the separate reactants at 25 °C, in kJ/mol", "methods_and_checks": ["Each cluster is a free molecule, whose name gives the bond that breaks after a dash, or as atoms 1 and 2 of its SMILES, and one step's rate isn't a film's etch rate. The functionals' values are def2-TZVPD single points by PySCF 2.15.1, in SMD water unless another continuum is named, on B3LYP-D4's structures, which a learned potential proposed, and with B3LYP-D4's vibrations. Any CCSD(T) is Psi4 1.11's DLPNO, with MP2's correction to the basis limit and ωB97M-V's solvation. The separate reactants are the cluster alone, and the etchant with its waters, each at 1 mol/L but for water, which is pure. Every method's barrier is along the path whose top is the lowest found by ωB97M-V, though it may start from a minimum beside that path, and every method's highest free energy is on that same path, which needn't be the lowest by the other methods. These calculations missed their check against measurements. ωB97M-V's barriers are 13 kJ/mol (17%) off on average for molecules in water, and order 49 of 53 clearly different pairs rightly, but its differences are about as far off as the measured ones are large. Against films' etch rates it's 27 kJ/mol (30%) off for Si, Ge and their compounds, and 44 (54%) too low for metals' oxides. It orders only 24 of 35 clear pairs of films rightly, and wrongly makes nitride faster than silica in dilute HF, and Ge slower than Si in H₂O₂.", "H₃O⁺ has to stay beside the bond, and one of its own few waters attacks, so its barrier is probably higher than in a bath. ", "Water's own path also runs in such a bath, so a barrier above water's doesn't mean that this etchant slows the step."], "members": [{"member": "Si(OH)₃–OSiH₃", "PBE0-D3(BJ)": 86.2, "r²SCAN-D4": 81.3, "LC-ωPBE-D3(BJ)": 86.9, "CCSD(T)": 91.8, "ωB97M-V in C-PCM": 84.5}, {"member": "Si(OSiH₃)(OH)₂–OSiH₃", "PBE0-D3(BJ)": 87.3, "r²SCAN-D4": 82.5, "LC-ωPBE-D3(BJ)": 86.7, "CCSD(T)": 93.7, "ωB97M-V in C-PCM": 90.9}, {"member": "Si(OSiH₃)₂(OH)–OSiH₃", "PBE0-D3(BJ)": 90.5, "r²SCAN-D4": 85.0, "LC-ωPBE-D3(BJ)": 90.6, "CCSD(T)": 97.1, "ωB97M-V in C-PCM": 95.2}, {"member": "Si(OSiH₃)₃–OSiH₃", "PBE0-D3(BJ)": 100.8, "r²SCAN-D4": 98.8, "LC-ωPBE-D3(BJ)": 97.9, "ωB97M-V in C-PCM": 109.3}]}]}